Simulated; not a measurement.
{"subject": "a clean grain boundary", "material": "WSi2 (C11b)", "boundary": "(314) twin boundary", "method": "Plane-wave PAW DFT in our DFT code, at 0 K, without vibrations or spin–orbit coupling. The cell is a periodic bicrystal of 90 atoms, with two equivalent boundaries about 14 Å apart. r²SCAN relaxed its atoms (to 0.01 eV/Å, from a shaken start in place of the program's test for saddles) and its third vector, with the other two held at r²SCAN's bulk lattice. The boundary's energy is the bicrystal's excess over the perfect crystal, on the same k-points in the plane. The work of separation is the energy to part one boundary into two faces in the same repeat, so it has no plastic work and no larger reconstruction. The faces are as the cut leaves them, and may keep part of the boundary. r²SCAN relaxed the faces on a coarser mesh, and their energy is on the bicrystal's. The values in PBEsol and RPBE are single points on r²SCAN's structures, scaled evenly to each method's own bulk volume. The bicrystal's mesh has 80 k-points, a Gaussian smearing of 0.15 eV is extrapolated to none, and the smooth cutoff's middle is 450 eV in r²SCAN, 450 eV in PBEsol and 450 eV in RPBE. The search for lower electronic states was on for these energies.", "search": "Potentials only proposed the structures. 3,428 trials, many with annealing, varied the grains' slide and the boundary's number of atoms, in repeats of up to 2 coincidence cells, at the crystal's own composition. Most ran on the learned potential NEP89, and the learned potential PET-MAD ranked the best. The first two searches, which were independent, ended on the same energy. r²SCAN relaxed 5 candidates, and this is the lowest that ended soundly, or the simplest within 0.003 J/m² plus 0.7% of it. The cut is the weakest that the potential found among 64 flat and wavy ones, with the two weakest compared in r²SCAN.", "lab_check": "Our energies of conducting compounds' boundaries have no lab check, as we found no usable measurement.", "our_tests": "These are of samples from all our crystals. Of 62 boundaries searched again, about three times as long and from other seeds, 4 fell by 3 to 5% in energy and no other by over 1%. In 30, grains 1.7 times as thick changed the energy by 1.3% on average (at most 6.5%), and the excess volume by 0.03 Å (10% of its mean). Relaxing 13 again, with no symmetry and the program's own tolerances and test for saddles, left 12 within 0.5%, while one grain of the other transformed. On six, VASP's r²SCAN was within 3% of our DFT code's in the work of separation, and in the energy within 4%, or 0.003 J/m² for a twin of 0.02.", "doubts": ["Its work of separation is an upper bound, as a larger repeat or a further search may find a weaker cut."], "geometry": {"relation": "The upper grain is the lower one turned by 180° about the boundary's normal.", "disorientation_deg": 65, "lower_grain's_directions": {"x": "[11-1]"}, "r²SCAN_lattice_constants_A": [3.212, 3.212, 7.804], "in_series": ["twins by 180° about the boundary's normal"]}, "boundary_energy_J_m2": {"r²SCAN": 2.15, "PBEsol": 2.056, "RPBE": 1.881}, "work_of_separation_J_m2": {"r²SCAN": 3.09, "PBEsol": 3.51, "RPBE": 2.64}, "agreement": "The methods agree on the sign of the boundary's energy, and span 13% of r²SCAN's value. The methods agree on the sign of the work of separation, and span 28% of r²SCAN's value.", "r²SCAN_form": {"about": "A bond joins unlike atoms within 3.27 Å, so any between like atoms go uncounted. An atom is disturbed if its nearest shells, of twelve or more atoms, lie, as a root mean square, over a tenth of the shortest bond from their places in either grain. A hole's radius is the distance from its middle to the nearest nucleus. Counts are for one boundary.", "excess_volume_A3_per_A2": 0.24, "repeat_in_coincidence_cells": 1, "repeat's_area_A2": 44.7, "the_boundary's_plane_is": "no mirror or glide plane", "disturbed_atoms_per_nm2": 35.8, "net_bonds_missing_per_nm2": 6.7, "bonds_cut_in_separation_per_nm2": 26.9, "shortest_distances_A": {"bicrystal": {"Si–Si": 2.26, "Si–W": 2.45, "W–W": 2.96}, "bulk": {"Si–Si": 2.58, "Si–W": 2.61, "W–W": 3.21}}, "roomiest_hole's_radius_A": {"bicrystal": 2.12, "bulk": 1.74}}, "r²SCAN_sites": {"about": "The 12 most disturbed of the boundary's unlike sites, and then the bulk's.", "columns": ["element", "height_over_the_boundary_A", "in_each_repeat", "bonds", "shortest_bond_A", "mean_bond_A", "voronoi_volume_A3", "bader_charge_e"], "rows": [["W", -0.16, 1, 9, 2.45, 2.54, 13.1, 0.05], ["Si", -0.24, 1, 5, 2.55, 2.7, 15.0, -0.12], ["Si", -0.21, 1, 5, 2.53, 2.6, 13.4, -0.15], ["W", -0.55, 1, 10, 2.55, 2.79, 16.2, 0.33], ["Si", 0.96, 1, 5, 2.45, 2.66, 13.4, -0.02], ["Si", 1.23, 1, 5, 2.57, 2.81, 16.0, -0.23], ["W", 1.26, 1, 9, 2.56, 2.63, 14.2, 0.16], ["Si", -1.3, 1, 5, 2.46, 2.59, 13.1, -0.01], ["W", -1.69, 1, 9, 2.55, 2.61, 13.8, 0.1], ["Si", 1.05, 1, 4, 2.55, 2.58, 13.2, -0.04], ["Si", 1.9, 1, 5, 2.45, 2.74, 14.0, -0.04], ["Si", -1.74, 1, 5, 2.58, 2.66, 14.5, -0.07], ["W", "bulk", null, 10, 2.61, 2.61, 13.4, 0.1], ["Si", "bulk", null, 5, 2.61, 2.61, 13.4, -0.05]]}, "r²SCAN_other_forms": [{"repeat_in_coincidence_cells": 1, "boundary_energy_J_m2": 2.216, "excess_volume_A3_per_A2": 0.16}, {"repeat_in_coincidence_cells": 1, "boundary_energy_J_m2": 2.242, "excess_volume_A3_per_A2": 0.66}], "r²SCAN_structure": {"about": "The relaxed bicrystal, in Cartesian Å. One boundary lies at z = 13.75, and the other at about 0.", "cell": [[4.515, 0.0, 0.0], [-2.23, 9.896, 0.0], [0.0, 0.0, 27.502]], "atoms": ["Si 3.46 2.34 0.96", "Si 2.26 9.79 1.05", "Si -0.13 5.10 1.23", "W -1.15 7.45 1.26", "Si 1.21 3.10 1.90", "W 2.26 0.40 2.22", "Si 1.11 7.95 2.41", "Si 2.28 5.66 2.73", "W 3.45 3.36 3.18", "Si 0.00 0.99 3.41", "Si -1.13 8.49 3.65", "W 0.01 6.17 3.95", "Si 1.16 3.87 4.33", "Si 2.27 1.52 4.60", "W 1.14 9.06 4.89", "Si 2.25 6.71 5.16", "Si 3.41 4.40 5.53", "W 0.01 2.05 5.81", "Si -1.12 9.58 6.08", "Si 0.02 7.23 6.34", "W 1.14 4.91 6.70", "Si 2.26 2.56 7.03", "Si 3.39 0.21 7.28", "W 2.27 7.75 7.57", "Si -1.12 5.41 7.90", "Si 0.03 3.09 8.23", "W 1.14 0.73 8.48", "Si 0.01 8.27 8.76", "Si 1.14 5.92 9.08", "W 2.28 3.62 9.43", "Si 3.39 1.29 9.70", "Si 2.29 8.81 9.94", "W -1.12 6.44 10.27", "Si 0.02 4.14 10.71", "Si 1.14 1.83 10.93", "W 0.01 9.37 11.14", "Si 1.12 6.85 11.47", "Si 2.31 4.65 12.01", "W 3.38 2.31 12.06", "Si 0.01 0.04 12.30", "Si -1.18 7.56 12.46", "W 0.03 5.16 13.20", "Si 1.11 2.86 13.51", "Si 2.28 0.51 13.54", "W 1.11 8.11 13.59", "Si -1.18 7.56 14.71", "Si 0.03 0.11 14.80", "Si 2.41 4.80 14.98", "W 3.43 2.44 15.01", "Si 1.07 6.79 15.66", "W 0.02 9.49 15.97", "Si 1.18 1.94 16.16", "Si 0.01 4.23 16.48", "W -1.16 6.53 16.94", "Si 2.29 8.90 17.16", "Si 3.41 1.40 17.40", "W 2.28 3.73 17.70", "Si 1.12 6.03 18.08", "Si 0.02 8.38 18.35", "W 1.15 0.84 18.64", "Si 0.04 3.19 18.91", "Si -1.13 5.50 19.28", "W 2.28 7.85 19.56", "Si 3.40 0.31 19.83", "Si 2.27 2.66 20.10", "W 1.14 4.99 20.46", "Si 0.02 7.33 20.78", "Si -1.11 9.68 21.03", "W 0.01 2.15 21.32", "Si 3.41 4.48 21.65", "Si 2.25 6.81 21.98", "W 1.15 9.16 22.23", "Si 2.28 1.62 22.52", "Si 1.14 3.97 22.83", "W 0.01 6.27 23.18", "Si -1.11 8.61 23.45", "Si 0.00 1.08 23.70", "W 3.40 3.45 24.02", "Si 2.26 5.75 24.46", "Si 1.15 8.07 24.68", "W 2.27 0.53 24.89", "Si 1.16 3.04 25.22", "Si -0.02 5.24 25.76", "W -1.09 7.59 25.81", "Si 2.27 9.85 26.05", "Si 3.46 2.34 26.21", "W 2.25 4.74 26.96", "Si 1.17 7.03 27.26", "Si 0.01 9.38 27.30", "W 1.17 1.78 27.34"]}, "run_times": ["search for the boundary's low forms, on the learned potential NEP89 (in LAMMPS) and the learned potential PET-MAD, 4 runs: 918 to 1,180 s each on 16 vCPUs (AMD EPYC, Intel Xeon).", "r²SCAN relaxation of the bulk, in our DFT code (3 atoms): 136 s on 16 vCPUs (AMD EPYC).", "r²SCAN relaxation of one form of the boundary, with single points of it and of the perfect crystal, in our DFT code, 4 runs (84 to 90 atoms): 295 to 340 s each on 16 vCPUs (AMD EPYC).", "r²SCAN relaxation of one form of the boundary, with single points of it and of the perfect crystal, in our DFT code (180 atoms): 394 s on 32 vCPUs (AMD EPYC).", "r²SCAN single points of the bicrystal and the perfect crystal, in our DFT code, 3 runs (84 to 90 atoms): 421 to 633 s each on 16 vCPUs (AMD EPYC).", "search for the weakest cut, on the learned potential PET-MAD (90 atoms): 97 s on 16 vCPUs (AMD EPYC).", "r²SCAN relaxation and single point of the cleaved cell, in our DFT code, 2 runs (90 atoms): 521 to 653 s each on 32 vCPUs (AMD EPYC).", "PBEsol relaxation of the bulk, in our DFT code (3 atoms): 106 s on 16 vCPUs (AMD EPYC).", "PBEsol single points of the bicrystal and the perfect crystal, in our DFT code (90 atoms): 333 s on 16 vCPUs (AMD EPYC).", "PBEsol single point of the cleaved cell, in our DFT code (90 atoms): 224 s on 32 vCPUs (AMD EPYC).", "RPBE relaxation of the bulk, in our DFT code (3 atoms): 105 s on 16 vCPUs (AMD EPYC).", "RPBE single points of the bicrystal and the perfect crystal, in our DFT code (90 atoms): 308 s on 16 vCPUs (AMD EPYC).", "RPBE single point of the cleaved cell, in our DFT code (90 atoms): 257 s on 32 vCPUs (AMD EPYC)."]}